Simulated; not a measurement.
{"material": "P2₁/c La₂SiO₅(010) on Pnma GeS(100)", "family": "junctions of semiconductors and insulators", "design": {"substrate": "GeS", "film": "La2SiO5", "fit": 1}, "method": "One abrupt interface between two stoichiometric slabs in vacuum, at 0 K, with the film strained to the substrate. Indices are on the axes of each space group's standard setting. Each crystal was relaxed beforehand in r²SCAN+rVV10 in VASP. The learned potential PET-MAD ranked its faces and endings, and with D3 chose the arrangement, and but for magnetic metals and some other magnets set the film's thinning and inner displacements and each slab's far face, which DFT holds as they are. r²SCAN+rVV10 in our DFT code (PAW, 480 eV, dipole correction) relaxed up to 6 Å on each side of the interface, and the same atoms of each slab alone, for up to three pairs of endings. The values are those of the pair with the highest work of separation less the cost of its two cuts, which is the potential's less what the bare slabs gain in DFT. Band edges are those of the unstrained bulk crystals in HSE06, plus any spin–orbit shift from r²SCAN in VASP, lined up by the atoms' potentials in each slab's middle, and followed to the interface along any field there.", "check_against_measurements": {"summary": "The valence offsets were compared with published measurements on 103 pairs, whatever face was measured, and the conduction offsets on 40, many of them derived from measured gaps. They were 0.91 and 0.93 eV off (root mean square). Half of the valence offsets were within 0.38 eV, but 19 missed by over 1 eV, and the worst by 3.9 eV. Sorted afterwards, those with a face that is said to be made neutral by a partly filled plane, or with a warning of a field, did no better than predicting no change, and those with a gap of over 6 eV were about 1.2 eV off. The work and the dipole are unchecked. About a fifth of the library was added after this comparison: most of its magnets, ordered alloys and semimetals, every crystal of over 24 atoms, and those with Pr, Nd or a noble gas.", "properties": {"valence offset": {"bar": "missed, with a mean error in a change of 0.92 eV, against a bar of 0.35 and 1.76 for predicting no change", "least_change_taken_as_resolved": "0.95 eV"}, "conduction offset": {"bar": "missed, with a mean error in a change of 0.70 eV, against a bar of 0.35 and 1.42 for predicting no change", "least_change_taken_as_resolved": "0.95 eV"}}}, "warnings": ["Only those faces of La₂SiO₅ that have small cells were tried, so it may have one of lower energy.", "Nothing tests how far the two crystals would react in time, or whether this interface could be grown. Other faces, endings or oxygen contents can give very different values."], "substrate": {"formula": "GeS", "space_group": "Pnma", "lattice_lengths_A": [10.519, 3.602, 4.409], "face": "(100)", "cells_in_the_ending": 1, "outer_planes_before_relaxing": "GeS, GeS at 2.5 Å", "on_the_relaxed_bare_face": "each element's outermost atom lies at a depth of 0.0 Å for Ge and 0.3 Å for S", "hse06_gap_eV": 1.69, "r2scan_rvv10_gap_without_spin_orbit_coupling_eV": 1.3, "spin_orbit_coupling_included": true, "bare_ionisation_energy_eV": 5.16, "bare_electron_affinity_eV": 3.47}, "film": {"formula": "La2SiO5", "space_group": "P2_1/c", "lattice_lengths_A": [9.279, 7.502, 7.012], "face": "(010)", "cells_in_the_ending": 1, "outer_planes_before_relaxing": "O, La₂O₂ at 0.8 Å, SiO at 1.3 Å, O at 1.6 Å", "on_the_relaxed_bare_face": "each element's outermost atom lies at a depth of 0.0 Å for O, 0.8 Å for La and 1.1 Å for Si", "note": "The lattice lengths are the unstrained crystal's, and the bare levels the strained film's.", "hse06_gap_eV": 6.24, "r2scan_rvv10_gap_without_spin_orbit_coupling_eV": 5.07, "spin_orbit_coupling_included": true, "bare_ionisation_energy_eV": 6.92, "bare_electron_affinity_eV": 0.68}, "fit": "1 cell of La₂SiO₅(010) on 4 of GeS(100), with [001] along [010], in 63.5 Å² and 160 atoms; the film is strained by +5.0% and −1.8% in the plane and −0.9% along its normal", "values": {"valence_offset_eV": -2.42, "conduction_offset_eV": 2.13, "work_of_separation_J_per_m2": 0.59, "shortest_distance_across_A": 1.93, "interface_dipole_eV": -0.66, "alignment": "straddling (type I), with the lower conduction edge in GeS and the higher valence edge in GeS"}, "standard_errors": {}, "definitions": {"valence_offset_eV": "The film's valence edge less the substrate's.", "conduction_offset_eV": "The film's conduction edge less the substrate's.", "work_of_separation_J_per_m2": "The energy to part the interface into two relaxed slabs, with the film still strained.", "shortest_distance_across_A": "The shortest distance between an atom of the substrate and one of the film.", "interface_dipole_eV": "How far joining raises the film's levels against the substrate's, from where a common vacuum level puts them."}, "search": ["the learned potential PET-MAD, with D3's dispersion, relaxed 32 placings, and has a work of separation of 0.60 J/m² for this one", "GeS ends, before relaxing and in one cell of its face, in GeS, GeS at 2.5 Å", "La₂SiO₅ ends, before relaxing and in one cell of its face, in O, La₂O₂ at 0.8 Å, SiO at 1.3 Å, O at 1.6 Å"], "other_endings": [], "bonding": "shortest distance across 1.93 Å (O–Ge, the film's atom first); contacts within 1.17 times their covalent radii and 0.7 Å of both atoms' shortest: O–Ge 1.6 per nm² at 1.93 Å, La–S 3.1 per nm² at 3.20–3.44 Å, La–Ge 3.1 per nm² at 3.50–3.69 Å", "structure": {"cell_A": [[-7.204, 0.0, 0.0], [-3.602, -8.819, 0.0], [0.0, 0.0, 57.6]], "symbols": "Ge S S Ge Ge S S Ge Ge S S Ge Ge S S Ge Ge S S Ge Ge S S Ge Ge S S Ge Ge S S Ge Ge S S Ge Ge S S Ge Ge S S Ge Ge S S Ge Ge S S Ge Ge S S Ge Ge S S Ge Ge S S Ge Ge S S Ge Ge S S Ge Ge S S Ge Ge S S Ge O La O O La Si O O O O Si La O O La O O La O O La Si O O O O Si La O O La O O La O O La Si O O O O Si La O O La O O La O O La Si O O O O Si La O O La O O La O O La Si O O O O Si La O O La O", "substrate_atoms": 80, "positions_from_the_learned_potential_A": [[-4.5, -1.76, 6.69], [-6.3, -0.16, 7.0], [-4.5, -2.35, 9.04], [-6.3, -3.95, 9.34], [-4.5, -0.58, 12.06], [-6.3, -2.17, 12.35], [-4.5, -4.38, 14.42], [-6.3, -2.78, 14.72], [-4.5, -1.63, 17.32], [-6.3, -0.03, 17.61], [-4.5, -2.24, 19.68], [-6.3, -3.83, 19.98], [-4.5, -0.58, 22.58], [-6.3, -2.17, 22.87], [-4.5, -4.38, 24.94], [-6.3, -2.78, 25.24], [-4.49, -1.72, 28.01], [-6.31, -0.13, 28.25], [-4.48, -2.28, 30.4], [-6.35, -3.81, 30.95], [-0.9, -1.76, 6.69], [-2.7, -0.16, 7.0], [-8.1, -2.35, 9.04], [-2.7, -3.95, 9.34], [-0.9, -0.58, 12.06], [-2.7, -2.17, 12.35], [-8.1, -4.38, 14.42], [-2.7, -2.78, 14.72], [-0.9, -1.63, 17.32], [-2.7, -0.03, 17.61], [-8.1, -2.24, 19.68], [-2.7, -3.83, 19.98], [-0.9, -0.58, 22.58], [-2.7, -2.17, 22.87], [-8.1, -4.38, 24.94], [-2.7, -2.78, 25.24], [-0.92, -1.75, 28.02], [-2.71, -0.08, 28.31], [-0.94, -2.24, 30.38], [-2.68, -3.87, 30.62], [-4.5, -6.17, 6.69], [-6.3, -4.57, 7.0], [-4.5, -6.76, 9.04], [-6.3, -8.36, 9.34], [-4.5, -4.99, 12.06], [-6.3, -6.58, 12.35], [-4.5, -8.79, 14.42], [-6.3, -7.19, 14.72], [-4.5, -6.03, 17.32], [-6.3, -4.44, 17.61], [-4.5, -6.64, 19.68], [-6.3, -8.24, 19.98], [-4.5, -4.99, 22.58], [-6.3, -6.58, 22.87], [-4.5, -8.79, 24.94], [-6.3, -7.19, 25.24], [-4.54, -6.01, 27.89], [-6.3, -4.5, 28.09], [-4.49, -6.77, 30.36], [-6.36, -8.3, 30.64], [-8.11, -6.17, 6.69], [-2.7, -4.57, 7.0], [-8.1, -6.76, 9.04], [-9.9, -8.36, 9.34], [-8.1, -4.99, 12.06], [-2.7, -6.58, 12.35], [-8.1, -8.79, 14.42], [-9.91, -7.19, 14.72], [-8.1, -6.03, 17.32], [-2.7, -4.44, 17.61], [-8.1, -6.64, 19.68], [-9.91, -8.24, 19.98], [-8.1, -4.99, 22.58], [-2.7, -6.58, 22.87], [-8.1, -8.79, 24.94], [-9.91, -7.19, 25.24], [-8.08, -6.05, 27.88], [-2.71, -4.44, 28.3], [-8.12, -6.68, 30.26], [-9.84, -8.33, 30.51], [-1.47, -1.45, 50.91], [-2.49, -3.24, 49.82], [-5.34, -7.58, 50.16], [-2.45, -5.57, 50.17], [-7.48, -6.35, 50.15], [-1.47, -0.32, 49.78], [-7.43, -4.03, 49.72], [-4.92, -3.12, 49.4], [-2.64, -0.82, 48.73], [-7.32, -0.29, 48.78], [-6.19, -3.84, 48.68], [-3.64, -6.65, 48.5], [-8.39, -7.45, 48.4], [-5.9, -5.43, 48.31], [-4.96, -1.07, 48.03], [-6.58, -2.97, 47.38], [-2.92, -2.99, 47.35], [-1.29, -1.06, 46.58], [-2.44, -5.49, 46.49], [-4.85, -7.5, 46.46], [-7.14, -6.58, 46.48], [-2.68, -3.94, 46.07], [-3.58, -0.26, 46.06], [-6.06, -0.9, 45.78], [-1.45, -3.27, 45.23], [-3.91, -3.94, 44.96], [-4.78, -0.31, 44.95], [-3.93, -6.4, 44.58], [-6.26, -5.51, 44.59], [-8.66, -7.56, 44.56], [-6.24, -3.09, 44.4], [-4.49, -1.26, 43.68], [-0.9, -1.25, 43.65], [-2.64, -3.09, 42.92], [-5.06, -7.56, 42.76], [-2.66, -5.51, 42.73], [-7.53, -6.4, 42.75], [-1.18, -0.31, 42.37], [-7.51, -3.94, 42.36], [-5.06, -3.27, 42.1], [-2.43, -0.93, 41.51], [-7.18, -0.26, 41.25], [-6.31, -3.89, 41.24], [-3.56, -6.62, 40.86], [-8.43, -7.5, 40.87], [-6.04, -5.46, 40.85], [-4.84, -1.11, 40.69], [-6.6, -2.94, 39.97], [-2.99, -2.94, 39.93], [-1.24, -1.11, 39.2], [-2.43, -5.46, 39.05], [-4.83, -7.5, 39.02], [-7.16, -6.62, 39.03], [-2.7, -3.89, 38.66], [-3.57, -0.26, 38.65], [-6.02, -0.93, 38.38], [-1.41, -3.31, 37.84], [-3.9, -3.92, 37.54], [-4.8, -0.26, 37.53], [-3.94, -6.44, 37.1], [-6.21, -5.53, 37.16], [-8.67, -7.52, 37.16], [-6.19, -3.11, 37.06], [-4.55, -1.16, 36.23], [-0.9, -1.28, 36.23], [-2.53, -3.13, 35.58], [-5.15, -7.64, 35.3], [-2.7, -5.55, 35.21], [-7.46, -6.44, 35.2], [-1.25, -0.4, 34.91], [-7.38, -3.96, 34.96], [-4.86, -3.27, 34.79], [-2.54, -1.11, 34.18], [-7.19, -0.24, 33.89], [-6.07, -3.97, 33.96], [-3.58, -6.71, 33.41], [-8.56, -7.53, 33.53], [-5.76, -5.5, 33.57], [-4.91, -0.96, 33.56], [-6.3, -2.97, 32.7]], "relaxed_positions_A": [[-4.5, -1.76, 6.69], [-6.3, -0.16, 7.0], [-4.5, -2.35, 9.04], [-6.3, -3.95, 9.34], [-4.5, -0.58, 12.06], [-6.3, -2.17, 12.35], [-4.5, -4.38, 14.42], [-6.3, -2.78, 14.72], [-4.5, -1.63, 17.32], [-6.3, -0.03, 17.61], [-4.5, -2.24, 19.68], [-6.3, -3.83, 19.98], [-4.5, -0.58, 22.58], [-6.3, -2.17, 22.87], [-4.5, -4.38, 24.94], [-6.3, -2.78, 25.24], [-4.47, -1.69, 27.99], [-6.3, -0.11, 28.19], [-4.46, -2.23, 30.38], [-6.34, -3.77, 30.9], [-0.9, -1.76, 6.69], [-2.7, -0.16, 7.0], [-8.1, -2.35, 9.04], [-2.7, -3.95, 9.34], [-0.9, -0.58, 12.06], [-2.7, -2.17, 12.35], [-8.1, -4.38, 14.42], [-2.7, -2.78, 14.72], [-0.9, -1.63, 17.32], [-2.7, -0.03, 17.61], [-8.1, -2.24, 19.68], [-2.7, -3.83, 19.98], [-0.9, -0.58, 22.58], [-2.7, -2.17, 22.87], [-8.1, -4.38, 24.94], [-2.7, -2.78, 25.24], [-0.92, -1.72, 27.99], [-2.69, -0.06, 28.27], [-0.94, -2.19, 30.35], [-2.67, -3.81, 30.6], [-4.5, -6.17, 6.69], [-6.3, -4.57, 7.0], [-4.5, -6.76, 9.04], [-6.3, -8.36, 9.34], [-4.5, -4.99, 12.06], [-6.3, -6.58, 12.35], [-4.5, -8.79, 14.42], [-6.3, -7.19, 14.72], [-4.5, -6.03, 17.32], [-6.3, -4.44, 17.61], [-4.5, -6.64, 19.68], [-6.3, -8.24, 19.98], [-4.5, -4.99, 22.58], [-6.3, -6.58, 22.87], [-4.5, -8.79, 24.94], [-6.3, -7.19, 25.24], [-4.53, -5.97, 27.87], [-6.29, -4.45, 28.05], [-4.47, -6.73, 30.32], [-6.34, -8.26, 30.6], [-8.11, -6.17, 6.69], [-2.7, -4.57, 7.0], [-8.1, -6.76, 9.04], [-9.9, -8.36, 9.34], [-8.1, -4.99, 12.06], [-2.7, -6.58, 12.35], [-8.1, -8.79, 14.42], [-9.91, -7.19, 14.72], [-8.1, -6.03, 17.32], [-2.7, -4.44, 17.61], [-8.1, -6.64, 19.68], [-9.91, -8.24, 19.98], [-8.1, -4.99, 22.58], [-2.7, -6.58, 22.87], [-8.1, -8.79, 24.94], [-9.91, -7.19, 25.24], [-8.07, -6.0, 27.85], [-2.7, -4.41, 28.29], [-8.1, -6.66, 30.21], [-9.83, -8.3, 30.44], [-1.49, -1.45, 50.88], [-2.5, -3.25, 49.8], [-5.35, -7.59, 50.14], [-2.46, -5.57, 50.15], [-7.49, -6.35, 50.13], [-1.48, -0.32, 49.76], [-7.45, -4.04, 49.7], [-4.93, -3.12, 49.38], [-2.65, -0.83, 48.71], [-7.33, -0.29, 48.76], [-6.21, -3.85, 48.66], [-3.66, -6.66, 48.48], [-8.4, -7.46, 48.38], [-5.91, -5.44, 48.29], [-4.97, -1.08, 48.01], [-6.59, -2.97, 47.35], [-2.94, -3.0, 47.33], [-1.31, -1.07, 46.56], [-2.45, -5.5, 46.47], [-4.86, -7.5, 46.44], [-7.16, -6.59, 46.46], [-2.69, -3.94, 46.05], [-3.59, -0.26, 46.04], [-6.08, -0.9, 45.76], [-1.47, -3.28, 45.2], [-3.93, -3.94, 44.94], [-4.79, -0.32, 44.93], [-3.94, -6.41, 44.55], [-6.27, -5.52, 44.57], [-8.67, -7.57, 44.54], [-6.26, -3.09, 44.38], [-4.5, -1.26, 43.66], [-0.91, -1.26, 43.62], [-2.66, -3.09, 42.9], [-5.07, -7.56, 42.74], [-2.67, -5.52, 42.71], [-7.54, -6.41, 42.73], [-1.2, -0.32, 42.35], [-7.53, -3.95, 42.34], [-5.07, -3.28, 42.08], [-2.44, -0.94, 41.49], [-7.19, -0.27, 41.23], [-6.32, -3.9, 41.21], [-3.57, -6.63, 40.84], [-8.44, -7.51, 40.85], [-6.05, -5.47, 40.83], [-4.86, -1.12, 40.67], [-6.61, -2.95, 39.94], [-3.0, -2.94, 39.9], [-1.25, -1.12, 39.18], [-2.45, -5.47, 39.03], [-4.84, -7.51, 39.0], [-7.17, -6.62, 39.01], [-2.72, -3.89, 38.64], [-3.59, -0.26, 38.62], [-6.04, -0.94, 38.36], [-1.42, -3.31, 37.81], [-3.91, -3.93, 37.52], [-4.81, -0.27, 37.5], [-3.95, -6.44, 37.09], [-6.23, -5.53, 37.14], [-8.68, -7.52, 37.13], [-6.21, -3.11, 37.02], [-4.57, -1.18, 36.2], [-0.92, -1.28, 36.23], [-2.55, -3.13, 35.56], [-5.17, -7.64, 35.28], [-2.7, -5.55, 35.18], [-7.47, -6.43, 35.18], [-1.26, -0.4, 34.9], [-7.39, -3.96, 34.92], [-4.88, -3.28, 34.76], [-2.54, -1.13, 34.17], [-7.2, -0.25, 33.89], [-6.08, -3.97, 33.92], [-3.6, -6.73, 33.4], [-8.58, -7.54, 33.52], [-5.77, -5.5, 33.53], [-4.92, -0.96, 33.55], [-6.29, -2.97, 32.65]], "largest_force_eV_per_A": 0.074}, "run_times": ["structure search with the learned potential PET-MAD and D3 (160 atoms): 565 s on 16 vCPUs (AMD EPYC).", "r²SCAN+rVV10 potentials and edges of a bulk crystal in our DFT code, 2 runs (8 to 32 atoms): 6 to 19 s each on 16 vCPUs (Intel Xeon).", "HSE06 band edges of a bulk crystal in our DFT code (8 atoms): 6 s on 16 vCPUs (AMD EPYC).", "HSE06 band edges of a bulk crystal in our DFT code (32 atoms): 12 s on 60 vCPUs (AMD EPYC).", "r²SCAN+rVV10 relaxation of a slab in our DFT code, 3 runs (80 to 160 atoms): 71 to 544 s each on 16 vCPUs (AMD EPYC).", "r²SCAN+rVV10 single point of a slab in our DFT code, 3 runs (80 to 160 atoms): 82 to 285 s each on 16 vCPUs (AMD EPYC)."]}